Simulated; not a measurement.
{"formula": "PbSbO2At", "space_group": "Cmcm", "property": "Bader charges", "method": {"name": "r²SCAN, with Bader's analysis of the density", "program": "our DFT code", "known_error": "In our tests on over 100 crystals, our DFT code's and VASP's mean charges of an element differed by 0.01 e in the median, and by about 0.3 e at most, in perchlorates, where our DFT code's match a calculation with all the electrons."}, "notes": ["A Bader charge is not an oxidation state: in a salt it's usually smaller, and in an alloy it also counts how the atoms share the space.", "Our own script averages the atoms' charges, and gives any maximum of the density on a bond between two like atoms of a non-metal or metalloid to those atoms.", "The values leave out spin–orbit coupling.", "The remaining notes are on the crystal's structure and ground state.", "Nearly all the compounds of At from which the hull is built are copies of like elements' compounds, so a missing competing phase is likelier than usual.", "Spin–orbit coupling, left out unless a result names it, is strong in At. In our r²SCAN tests it raised four astatides' formation energies by 0.2 eV per At atom, lowered KAtF₄'s by as much, and narrowed the astatides' gaps by up to 0.9 eV.", "The gap in r²SCAN is typically 20 to 30% too narrow, by our tests.", "With spin–orbit coupling a gap in r²SCAN is usually too narrow, so it needn't be nearer the real one than the gap without."], "values": {"mean_charges_e": {"Pb": 1.28, "Sb": 1.85, "O": -1.29, "At": -0.55}, "mean_basin_volumes_Å3": {"Pb": 23.4, "Sb": 20.0, "O": 14.0, "At": 43.7}}, "structure": {"cell": {"a": 5.856, "b": 14.081, "c": 5.586}, "sites": [["Pb", "4c", 0, 0.0982, 0.25], ["Sb", "4c", 0, 0.4325, 0.25], ["O", "8e", 0.2805, 0, 0], ["At", "4c", 0, 0.757, 0.25]], "relaxed_in": "r²SCAN", "starting_structure": "a guess, made by putting other elements into another crystal's structure, with its cell estimated from like compounds, by learned potentials and a fit to DFT's volumes"}, "ground_state": {"method": "r²SCAN", "program": "our DFT code", "energy_above_hull_meV_per_atom": 0, "magnetic_order": "none"}, "run_times": {"this_property": ["Our DFT code, r²SCAN single point with Bader charges (10 atoms, 160 k-points): 26 s on 4 vCPUs (Intel Xeon)."]}}